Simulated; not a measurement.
{"material": "Pnma NdScO₃(101) on P-42₁m BaTe₃(001)", "family": "junctions of semiconductors and insulators", "design": {"substrate": "BaTe3", "film": "NdScO3", "fit": 1}, "method": "One abrupt interface between two stoichiometric slabs in vacuum, at 0 K, with the film strained to the substrate. Indices are on the axes of each space group's standard setting. Each crystal was relaxed beforehand in r²SCAN+rVV10 in VASP. The learned potential PET-MAD ranked its faces and endings, and with D3 chose the arrangement, and but for magnetic metals and some other magnets set the film's thinning and inner displacements and each slab's far face, which DFT holds as they are. r²SCAN+rVV10 in our DFT code (PAW, 480 eV, dipole correction) relaxed up to 6 Å on each side of the interface, and the same atoms of each slab alone, for up to three pairs of endings. The values are those of the pair with the highest work of separation less the cost of its two cuts, which is the potential's less what the bare slabs gain in DFT. Band edges are those of the unstrained bulk crystals in HSE06, plus any spin–orbit shift from r²SCAN in VASP, lined up by the atoms' potentials in each slab's middle, and followed to the interface along any field there.", "check_against_measurements": {"summary": "The valence offsets were compared with published measurements on 103 pairs, whatever face was measured, and the conduction offsets on 40, many of them derived from measured gaps. They were 0.91 and 0.93 eV off (root mean square). Half of the valence offsets were within 0.38 eV, but 19 missed by over 1 eV, and the worst by 3.9 eV. Sorted afterwards, those with a face that is said to be made neutral by a partly filled plane, or with a warning of a field, did no better than predicting no change, and those with a gap of over 6 eV were about 1.2 eV off. The work and the dipole are unchecked. About a fifth of the library was added after this comparison: most of its magnets, ordered alloys and semimetals, every crystal of over 24 atoms, and those with Pr, Nd or a noble gas.", "properties": {"valence offset": {"bar": "missed, with a mean error in a change of 0.92 eV, against a bar of 0.35 and 1.76 for predicting no change", "least_change_taken_as_resolved": "0.95 eV"}, "conduction offset": {"bar": "missed, with a mean error in a change of 0.70 eV, against a bar of 0.35 and 1.42 for predicting no change", "least_change_taken_as_resolved": "0.95 eV"}}}, "warnings": ["The 4f electrons of Nd are held in the core, as for a trivalent atom, by pslibrary's PAW files with an added f projector that was set by agreement with VASP.", "In real NdScO₃, 4f levels can lie inside this gap, which may then be narrower by half an eV or more, and neither code has them.", "Nothing tests how far the two crystals would react in time, or whether this interface could be grown. Other faces, endings or oxygen contents can give very different values."], "caution": "Some of these results are doubtful; see the notes after them.", "substrate": {"formula": "BaTe3", "space_group": "P-42_1m", "lattice_lengths_A": [7.971, 7.971, 4.426], "face": "(001)", "cells_in_the_ending": 1, "outer_planes_before_relaxing": "Te₂, Te at 1.7 Å, Ba₂ at 2.2 Å, Te at 2.7 Å (the cut goes through a plane of Te₄, and leaves it partly filled, with Te₂)", "on_the_relaxed_bare_face": "each element's outermost atom lies at a depth of 0.0 Å for Te and 2.0 Å for Ba", "hse06_gap_eV": 1.38, "r2scan_rvv10_gap_without_spin_orbit_coupling_eV": 1.07, "spin_orbit_coupling_included": true, "bare_ionisation_energy_eV": 6.11, "bare_electron_affinity_eV": 4.73}, "film": {"formula": "NdScO3", "space_group": "Pnma", "lattice_lengths_A": [5.796, 8.004, 5.571], "face": "(101)", "cells_in_the_ending": 1, "outer_planes_before_relaxing": "O, Nd₂O₄ at 1.3 Å, Nd₂ at 1.6 Å, O₃ at 2.9 Å (the cut goes through a plane of O₃, and leaves it partly filled, with O)", "on_the_relaxed_bare_face": "each element's outermost atom lies at a depth of 0.0 Å for O, 0.9 Å for Nd and 3.1 Å for Sc", "note": "The lattice lengths are the unstrained crystal's, and the bare levels the strained film's.", "hse06_gap_eV": 6.12, "r2scan_rvv10_gap_without_spin_orbit_coupling_eV": 4.91, "spin_orbit_coupling_included": true, "bare_ionisation_energy_eV": 6.34, "bare_electron_affinity_eV": 0.22}, "fit": "1 cell of NdScO₃(101) on 1 of BaTe₃(001), with [10-1] along [100], in 63.5 Å² and 140 atoms; the film is strained by −0.4% and −0.9% in the plane and +0.4% along its normal", "values": {"valence_offset_eV": -1.75, "conduction_offset_eV": 2.98, "work_of_separation_J_per_m2": 0.82, "shortest_distance_across_A": 2.41, "interface_dipole_eV": -1.52, "alignment": "straddling (type I), with the lower conduction edge in BaTe₃ and the higher valence edge in BaTe₃"}, "standard_errors": {}, "definitions": {"valence_offset_eV": "The film's valence edge less the substrate's.", "conduction_offset_eV": "The film's conduction edge less the substrate's.", "work_of_separation_J_per_m2": "The energy to part the interface into two relaxed slabs, with the film still strained.", "shortest_distance_across_A": "The shortest distance between an atom of the substrate and one of the film.", "interface_dipole_eV": "How far joining raises the film's levels against the substrate's, from where a common vacuum level puts them."}, "search": ["the learned potential PET-MAD, with D3's dispersion, relaxed 48 placings of 3 pairs of endings, and has a work of separation of 0.82 J/m² for this one", "BaTe₃ ends, before relaxing and in one cell of its face, in Te₂, Te at 1.7 Å, Ba₂ at 2.2 Å, Te at 2.7 Å (the cut goes through a plane of Te₄, and leaves it partly filled, with Te₂)", "NdScO₃ ends, before relaxing and in one cell of its face, in O, Nd₂O₄ at 1.3 Å, Nd₂ at 1.6 Å, O₃ at 2.9 Å (the cut goes through a plane of O₃, and leaves it partly filled, with O)", "the potential has no spin, and was given La in place of Nd"], "other_endings": ["in the same DFT with NdScO₃ ending in Nd₂O₂, O₃ at 1.5 Å, Sc₄O at 2.0 Å, O₃ at 2.4 Å (the cut goes through a plane of Nd₄O₄, and leaves it partly filled, with Nd₂O₂), which ranks 0.16 J/m² behind: valence offset −1.71 eV, conduction offset +3.03 eV, dipole −1.95 eV and work of separation 0.74 J/m², with a bare ionisation energy of 5.87 eV for NdScO₃ and O–Te nearest across (its joined cell's furthest atom, of Ba, moved 1.46 Å; less sure, for a rearranged joined cell)", "in the same DFT with NdScO₃ ending in O₃, Sc₄O at 0.5 Å, O₃ at 0.9 Å, Nd₂O₄ at 2.3 Å (the cut goes through a plane of O₄, and leaves it partly filled, with O₃), which ranks 0.27 J/m² behind: valence offset −0.94 eV, conduction offset +3.79 eV, dipole −1.12 eV and work of separation 0.57 J/m², with a bare ionisation energy of 5.93 eV for NdScO₃ and O–Te nearest across (its joined cell's furthest atom, of O, moved 0.46 Å)"], "bonding": "shortest distance across 2.41 Å (O–Ba, the film's atom first); contacts within 1.17 times their covalent radii and 0.7 Å of both atoms' shortest: O–Ba 1.6 per nm² at 2.41 Å, Nd–Te 1.6 per nm² at 3.22 Å", "structure": {"cell_A": [[7.971, 0.0, 0.0], [0.0, 7.971, 0.0], [0.0, 0.0, 56.0]], "symbols": "Te Te Te Ba Ba Te Te Te Te Te Te Ba Ba Te Te Te Te Te Te Ba Ba Te Te Te Te Te Te Ba Ba Te Te Te Te Te Te Ba Ba Te Te Te O O O Sc Sc Sc Sc O O O O Nd Nd O O O O Nd Nd O O O O Sc Sc Sc Sc O O O O Nd Nd O O O O Nd Nd O O O O Sc Sc Sc Sc O O O O Nd Nd O O O O Nd Nd O O O O Sc Sc Sc Sc O O O O Nd Nd O O O O Nd Nd O O O O Sc Sc Sc Sc O O O O Nd Nd O O O O Nd Nd O", "substrate_atoms": 40, "positions_from_the_learned_potential_A": [[1.58, 5.58, 6.55], [6.37, 2.4, 6.55], [7.96, 3.99, 8.2], [7.97, 0.02, 8.64], [3.98, 4.0, 8.64], [3.99, 0.01, 9.41], [2.31, 1.67, 10.9], [5.65, 6.31, 10.9], [1.64, 5.63, 10.94], [6.32, 2.35, 10.94], [0.0, 3.99, 12.57], [0.0, 0.0, 13.11], [3.99, 3.99, 13.11], [3.99, 0.0, 13.64], [2.38, 1.6, 15.3], [5.59, 6.37, 15.3], [1.6, 5.59, 15.33], [6.37, 2.38, 15.33], [0.0, 3.99, 16.99], [0.0, 0.0, 17.53], [3.99, 3.99, 17.53], [3.99, 0.0, 18.07], [2.38, 1.6, 19.73], [5.59, 6.37, 19.73], [1.6, 5.59, 19.76], [6.37, 2.38, 19.76], [0.0, 3.99, 21.42], [0.0, 0.0, 21.96], [3.99, 3.99, 21.96], [3.99, 0.0, 22.5], [2.35, 1.62, 24.14], [5.62, 6.28, 24.09], [1.64, 5.63, 24.21], [6.24, 2.35, 24.19], [7.87, 4.04, 25.72], [7.89, 0.05, 26.17], [3.48, 4.2, 27.04], [4.1, 7.77, 26.58], [2.36, 1.17, 28.34], [5.81, 6.74, 28.68], [7.75, 6.08, 49.45], [7.75, 2.53, 49.38], [1.97, 0.32, 49.31], [5.84, 2.22, 49.13], [1.78, 2.33, 49.22], [1.77, 6.27, 49.22], [5.85, 6.37, 49.13], [1.83, 4.3, 48.63], [3.87, 6.07, 48.97], [3.88, 2.55, 49.01], [5.77, 0.31, 48.73], [7.81, 0.33, 47.33], [3.6, 0.32, 47.41], [6.07, 5.78, 47.26], [6.03, 2.79, 47.25], [1.49, 6.66, 47.2], [1.53, 1.94, 47.2], [3.85, 4.31, 47.23], [0.02, 4.28, 47.18], [2.06, 4.31, 45.69], [3.81, 6.74, 45.61], [3.81, 1.82, 45.54], [6.34, 0.3, 45.5], [1.84, 2.34, 45.16], [5.79, 2.34, 45.2], [5.79, 6.24, 45.21], [1.84, 6.27, 45.17], [5.22, 4.29, 44.92], [7.8, 5.91, 44.79], [7.8, 2.72, 44.87], [1.58, 0.31, 44.6], [3.71, 0.29, 43.43], [7.6, 0.3, 43.33], [2.33, 5.95, 43.17], [2.19, 2.8, 43.18], [5.39, 6.64, 43.17], [5.54, 1.82, 43.15], [0.12, 4.31, 43.01], [4.02, 4.33, 42.9], [6.15, 4.31, 41.74], [7.9, 6.66, 41.61], [7.93, 1.87, 41.54], [2.46, 0.34, 41.43], [5.93, 2.31, 41.15], [1.95, 2.31, 41.15], [1.95, 6.29, 41.15], [5.94, 6.29, 41.15], [1.44, 4.28, 40.87], [3.96, 5.91, 40.7], [3.94, 2.74, 40.76], [5.72, 0.31, 40.57], [7.85, 0.29, 39.4], [3.77, 0.3, 39.3], [6.47, 5.95, 39.14], [6.33, 2.8, 39.15], [1.56, 6.64, 39.13], [1.71, 1.82, 39.12], [4.27, 4.31, 38.97], [0.19, 4.33, 38.87], [2.32, 4.31, 37.71], [4.07, 6.66, 37.58], [4.1, 1.87, 37.51], [6.61, 0.34, 37.4], [2.11, 2.31, 37.12], [6.09, 2.31, 37.12], [6.09, 6.29, 37.12], [2.11, 6.29, 37.12], [5.58, 4.28, 36.84], [0.14, 5.91, 36.67], [0.11, 2.74, 36.73], [1.89, 0.31, 36.53], [4.03, 0.32, 35.32], [7.9, 0.32, 35.23], [2.58, 5.87, 35.09], [2.55, 2.75, 35.1], [5.75, 6.68, 35.07], [5.76, 1.91, 35.05], [0.36, 4.3, 34.91], [4.34, 4.3, 34.82], [6.4, 4.29, 33.55], [0.22, 6.72, 33.51], [0.21, 1.9, 33.52], [2.81, 0.32, 33.34], [6.24, 2.29, 32.94], [2.18, 2.31, 33.07], [2.19, 6.3, 33.05], [6.26, 6.3, 32.96], [1.66, 4.31, 32.76], [4.23, 5.91, 32.5], [4.21, 2.69, 32.51], [5.95, 0.3, 32.36], [0.06, 0.31, 31.06], [3.8, 0.3, 31.18], [6.89, 5.8, 31.02], [6.79, 2.74, 30.95], [1.87, 6.85, 31.11], [1.77, 1.88, 31.13], [4.78, 4.31, 30.83], [0.8, 4.23, 30.61], [2.94, 4.35, 29.44]], "relaxed_positions_A": [[1.58, 5.58, 6.55], [6.37, 2.4, 6.55], [7.96, 3.99, 8.2], [7.97, 0.02, 8.64], [3.98, 4.0, 8.64], [3.99, 0.01, 9.41], [2.31, 1.67, 10.9], [5.65, 6.31, 10.9], [1.64, 5.63, 10.94], [6.32, 2.35, 10.94], [0.0, 3.99, 12.57], [0.0, 0.0, 13.11], [3.99, 3.99, 13.11], [3.99, 0.0, 13.64], [2.38, 1.6, 15.3], [5.59, 6.37, 15.3], [1.6, 5.59, 15.33], [6.37, 2.38, 15.33], [0.0, 3.99, 16.99], [0.0, 0.0, 17.53], [3.99, 3.99, 17.53], [3.99, 0.0, 18.07], [2.38, 1.6, 19.73], [5.59, 6.37, 19.73], [1.6, 5.59, 19.76], [6.37, 2.38, 19.76], [0.0, 3.99, 21.42], [0.0, 0.0, 21.96], [3.99, 3.99, 21.96], [3.99, 0.0, 22.5], [2.38, 1.6, 24.14], [5.64, 6.3, 24.04], [1.64, 5.61, 24.3], [6.28, 2.39, 24.24], [7.87, 4.04, 25.79], [7.92, 0.06, 26.26], [3.51, 4.23, 27.15], [4.2, 7.74, 26.69], [2.5, 1.17, 28.4], [5.86, 6.72, 28.86], [7.68, 6.08, 49.37], [7.69, 2.52, 49.3], [1.91, 0.31, 49.23], [5.77, 2.22, 49.05], [1.72, 2.33, 49.15], [1.7, 6.27, 49.14], [5.78, 6.37, 49.05], [1.77, 4.3, 48.55], [3.81, 6.06, 48.89], [3.81, 2.55, 48.93], [5.71, 0.31, 48.65], [7.75, 0.33, 47.25], [3.53, 0.31, 47.33], [6.0, 5.78, 47.18], [5.96, 2.79, 47.18], [1.42, 6.66, 47.12], [1.47, 1.94, 47.12], [3.78, 4.3, 47.16], [-0.04, 4.28, 47.1], [2.0, 4.31, 45.61], [3.75, 6.74, 45.53], [3.74, 1.82, 45.46], [6.27, 0.3, 45.43], [1.78, 2.33, 45.08], [5.72, 2.33, 45.12], [5.72, 6.24, 45.13], [1.78, 6.27, 45.1], [5.15, 4.28, 44.84], [7.74, 5.91, 44.71], [7.73, 2.72, 44.79], [1.51, 0.31, 44.52], [3.64, 0.29, 43.36], [7.53, 0.3, 43.26], [2.27, 5.94, 43.09], [2.12, 2.8, 43.1], [5.33, 6.64, 43.09], [5.48, 1.81, 43.08], [0.06, 4.31, 42.93], [3.95, 4.32, 42.82], [6.09, 4.3, 41.66], [7.84, 6.66, 41.54], [7.87, 1.87, 41.46], [2.4, 0.33, 41.36], [5.87, 2.31, 41.07], [1.88, 2.31, 41.07], [1.88, 6.29, 41.08], [5.87, 6.29, 41.08], [1.37, 4.28, 40.79], [3.9, 5.91, 40.62], [3.87, 2.74, 40.68], [5.66, 0.31, 40.49], [7.78, 0.29, 39.32], [3.71, 0.3, 39.23], [6.41, 5.94, 39.06], [6.27, 2.8, 39.07], [1.5, 6.64, 39.06], [1.65, 1.81, 39.05], [4.2, 4.31, 38.9], [0.12, 4.32, 38.79], [2.26, 4.3, 37.63], [4.01, 6.66, 37.51], [4.04, 1.87, 37.43], [6.54, 0.33, 37.33], [2.04, 2.31, 37.04], [6.02, 2.31, 37.04], [6.02, 6.29, 37.04], [2.04, 6.29, 37.04], [5.51, 4.28, 36.76], [0.07, 5.91, 36.59], [0.04, 2.74, 36.65], [1.83, 0.31, 36.46], [3.96, 0.32, 35.34], [7.8, 0.32, 35.22], [2.57, 5.83, 35.05], [2.53, 2.78, 35.05], [5.69, 6.72, 35.01], [5.69, 1.88, 34.99], [0.38, 4.3, 34.87], [4.33, 4.29, 34.75], [6.4, 4.3, 33.56], [0.2, 6.76, 33.49], [0.19, 1.83, 33.48], [2.83, 0.32, 33.34], [6.22, 2.29, 32.92], [2.18, 2.29, 33.05], [2.17, 6.3, 33.05], [6.23, 6.31, 32.97], [1.62, 4.3, 32.78], [4.22, 5.88, 32.48], [4.2, 2.71, 32.49], [5.92, 0.3, 32.3], [0.07, 0.31, 31.19], [3.78, 0.28, 31.22], [6.89, 5.8, 31.01], [6.78, 2.79, 30.95], [1.85, 6.82, 31.12], [1.76, 1.89, 31.11], [4.8, 4.3, 30.87], [0.82, 4.24, 30.67], [2.93, 4.34, 29.49]], "largest_force_eV_per_A": 0.037}, "notes_on_the_results": {"warnings": ["BaTe₃'s bare levels, and so the dipole, are those of its partly filled plane, and may be far from a real surface's. So may the line-up, where the crystals hardly bond.", "In the slab of NdScO₃, the elements' potentials have shifted from the bulk's by amounts that differ by 0.30 eV, and their mean places its edges.", "NdScO₃'s bare levels, and so the dipole, are those of its partly filled plane, and may be far from a real surface's. So may the line-up, where the crystals hardly bond."]}, "run_times": ["structure search with the learned potential PET-MAD and D3 (140 atoms): 557 s on 16 vCPUs (AMD EPYC).", "r²SCAN+rVV10 potentials and edges of a bulk crystal in our DFT code, 2 runs (8 to 20 atoms): 6 to 8 s each on 16 vCPUs (AMD EPYC).", "HSE06 band edges of a bulk crystal in our DFT code (8 atoms): 32 s on 16 vCPUs (Intel Xeon).", "HSE06 band edges of a bulk crystal in our DFT code (20 atoms): 75 s on 60 vCPUs (AMD EPYC).", "r²SCAN+rVV10 relaxation of a slab in our DFT code, 7 runs (40 to 140 atoms): 74 to 1,677 s each on 16 vCPUs (AMD EPYC, Intel Xeon).", "r²SCAN+rVV10 single point of a slab in our DFT code, 7 runs (40 to 140 atoms): 80 to 1,762 s each on 16 vCPUs (AMD EPYC, Intel Xeon)."]}